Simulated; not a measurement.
{"formula": "GeNb3O6", "space_group": "P6_3/mcm", "property": "lattice thermal conductivity", "of": {"temperature_K": 300}, "method": {"name": "harmonic phonons by finite displacements in r²SCAN", "program": "Our DFT code for the forces and phonopy 4.13 for the interpolation, with our own scripts for the force constants and sums", "known_error": "In our tests of r²SCAN, 11 of 136 crystals with a measured structure had an imaginary mode, and in 7 crystals whose lowest mode was at 20i to 73i cm⁻¹, VASP's lay within 9 cm⁻¹ of it."}, "notes": ["The electrons are smeared by 0.15 eV, which weakens any anomaly that comes from the Fermi surface.", "In a metal an imaginary mode can depend on the functional: in our test on a compound without moments, one of about 70i cm⁻¹ in r²SCAN was a real 75 in PBEsol.", "The k-points can move a metal's low modes far: in our tests a denser mesh raised one by half in one metal, and made a large imaginary one real in another."], "caution": "Some of these results are doubtful; see the notes after them.", "structure": {"cell": {"a": 5.083, "c": 11.855}, "sites": [["Ge", "2b", 0, 0, 0], ["Nb", "2a", 0, 0, 0.25], ["Nb", "4c", "1/3", "2/3", 0.25], ["O", "12k", 0.3281, 0, 0.1448]], "relaxed_in": "r²SCAN", "starting_structure": "a guess, made by putting other elements into a known structure and scaling its cell"}, "values": {"conductivity_W_per_m_K": null}, "ground_state": {"method": "r²SCAN", "program": "our DFT code", "energy_above_hull_meV_per_atom": 294, "magnetic_order": "none"}, "notes_on_the_results": {"notes": ["No conductivity was calculated, since the Boltzmann equation needs every phonon to be real.", "The imaginary modes weren't calculated again with more k-points, although too few can make one where the bands are steep.", "There are imaginary modes at 4 of the 4 wavevectors that were calculated. The lowest calculated mode is 120i cm⁻¹ at Γ. It has 69% of its kinetic energy on Ge, 17% on O and 14% on Nb, and moves the atoms mostly along c. Ge moves furthest. So the crystal, as calculated, would distort at 0 K, unless zero-point motion prevents it. Heat can make such a structure stable, which harmonic phonons can't show."]}, "run_times": {"this_property": ["Our DFT code, r²SCAN single point (20 atoms, 256 k-points): 31 s on 4 vCPUs (AMD EPYC).", "Our DFT code, r²SCAN single point, 33 runs: from 33 s (20 atoms, 256 k-points) to 3.4 min (40 atoms, 128 k-points) on 16 vCPUs (AMD EPYC), summing to 42 min.", "phonopy, phonon spectrum and thermal properties from given force constants (20 atoms): 2 s on 4 vCPUs (AMD EPYC).", "phonopy, phonon density of states from given force constants (20 atoms): 2 s on 4 vCPUs (AMD EPYC).", "Together these used 11 vCPU-hours."]}}